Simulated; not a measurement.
{"series": "Reactions of MoF6, by its Mo–F, at models of a dielectric's sites", "what_changes": "the site", "about": "These values are gathered from the members' own records, and the series may have further members that aren't given here. A pair of members is compared in the methods that have both. The methods disagree on it if two put it in opposite orders, each by more than any stated margin, and it's otherwise too close to tell if one is within that margin. Signs are counted likewise. A percentage is null where the mean size is within the margin. Agreement between methods doesn't show that they're right.", "quantities": [{"quantity": "the reaction's enthalpy at 298 K, in kJ/mol", "methods_and_checks": ["Single points in def2-TZVPD in PySCF, on ωB97X-D3(BJ) structures (or in a few cases ωB97X-V's) that the learned potential OrbMol-v2 proposed, with harmonic thermal terms. Each is one reaction of free molecules in the gas, which was listed by rule, and the pair may react faster in another way. Against measurements on small molecules, ωB97M-V missed three of our five marks. Its reaction enthalpies are off by 7 kJ/mol on average (8%) in 27 cases with no transition metal, which passed, and by 20 (24%) in 14 with one, which missed. Its 16 rates of abstraction are off threefold on average, which passed. Its 12 other rates are off twentyfold, and their changes between like cases by 106%, which missed. The worst are its only two of transition metals: Ti(NMe2)4 with NH3 is ten million times too slow, for no known reason, and Fe(CO)4 with H2, which changes spin, 20,000 times too fast. Its 20 activation energies are off by 7 kJ/mol (42%), which missed. In that order CCSD(T), which lacks that Ti case, is off by 6%, 16%, elevenfold, eightfold and 21%. Four more cases have no calculated rate. Nearly all the rates are of silanes and germanes, and none is of Mo, W, Ru, Rh or Ir, nor of an exchange between centres, a silylation, an addition to an oxo or a transfer of O. The second reactant is a small molecule that stands for one site of a surface, and its other groups only cap the bonds that would go on into the solid. It's free in the gas, so it lacks the solid's stiffness, crowding and neighbouring sites, and a cap that bends round and binds can set a value or a trend. Each molecule is taken as a monomer, though some dimerise, as many of Al's do. No site's model was checked against a measurement on a surface. So a small difference between two sites may be chance."], "members": [{"member": "a K centre, which is a threefold Si with an unpaired electron (silicon nitride, as Si(NH2)3): MoF6 + Si(NH2)3 → MoF5 + SiF(NH2)3", "note": "The pair has a bound form at -475 kJ/mol in ωB97M-V, far under both the free reactants and the products. Unless only a cap holds that, the molecule may stay on the site instead, or react in another way.", "ωB97M-V": -347.3, "PW6B95-D3(BJ)": -324.8, "PBE0-D3(BJ)": -308.5, "r²SCAN-D4": -256.8}, {"member": "a carbosilane ring of two Si (a low-k SiOCH, as cyclo[CH2SiH2CH2SiH2]), at its Si–C: MoF6 + cyclo[CH2SiH2CH2SiH2] → Mo(CH2SiH2CH2SiH2F)F5", "ωB97M-V": -112.0, "PW6B95-D3(BJ)": -113.1, "PBE0-D3(BJ)": -103.9, "r²SCAN-D4": -92.9}, {"member": "a hydride on nitride (silicon nitride, as SiH(NH2)3), at its Si–H: MoF6 + SiH(NH2)3 → MoHF5 + SiF(NH2)3", "ωB97M-V": -56.7, "PW6B95-D3(BJ)": -52.6, "PBE0-D3(BJ)": -47.3, "r²SCAN-D4": -29.1}, {"member": "a methyl (a low-k SiOCH, as Si(CH3)(OSiH3)3), at its Si–CH3: MoF6 + Si(CH3)(OSiH3)3 → Mo(CH3)F5 + SiF(OSiH3)3", "ωB97M-V": -25.3, "PW6B95-D3(BJ)": -27.2, "PBE0-D3(BJ)": -17.8, "r²SCAN-D4": -5.2}, {"member": "a phenolic hydroxyl (an oxidised carbon mask, or a resist, as C6H5OH), at its H–OC6H5: MoF6 + C6H5OH → Mo(OC6H5)F5 + HF", "ωB97M-V": -17.1, "PW6B95-D3(BJ)": -33.9, "PBE0-D3(BJ)": -29.2, "r²SCAN-D4": -22.0}, {"member": "a silanol on nitride (silicon nitride, as Si(OH)(NH2)3), at its H–OSi(NH2)3: MoF6 + Si(OH)(NH2)3 → Mo(OSi(NH2)3)F5 + HF", "ωB97M-V": -39.5, "PW6B95-D3(BJ)": -47.4, "PBE0-D3(BJ)": -44.1, "r²SCAN-D4": -33.0}, {"member": "a silazane ring of two Si (silicon nitride, as cyclo[NHSiH2NHSiH2]), at its H–cyclo[NSiH2NHSiH2]: MoF6 + cyclo[NHSiH2NHSiH2] → Mo(cyclo[NSiH2NHSiH2])F5 + HF", "note": "Its own record has doubts.", "ωB97M-V": 2.8, "PW6B95-D3(BJ)": -7.6, "PBE0-D3(BJ)": -4.6, "r²SCAN-D4": 13.1}, {"member": "a silazane ring of two Si (silicon nitride, as cyclo[NHSiH2NHSiH2]), at its Si–N: MoF6 + cyclo[NHSiH2NHSiH2] → Mo(NHSiH2NHSiH2F)F5", "note": "Its own record has doubts.", "ωB97M-V": -156.2, "PW6B95-D3(BJ)": -159.6, "PBE0-D3(BJ)": -156.7, "r²SCAN-D4": -151.0}, {"member": "an amino group (silicon nitride, as Si(NH2)4), at its H–NHSi(NH2)3: MoF6 + Si(NH2)4 → Mo(NHSi(NH2)3)F5 + HF", "note": "In the product the new group has bent back and binds the metal again (Mo–N 2.26 Å, order 0.63), which lowers its enthalpy and entropy. A surface may not allow that, unless it's by a neighbouring group of the site itself.", "ωB97M-V": 2.4, "PW6B95-D3(BJ)": -12.0, "PBE0-D3(BJ)": -1.2, "r²SCAN-D4": 14.0}, {"member": "an amino group (silicon nitride, as Si(NH2)4), at its Si–NH2: MoF6 + Si(NH2)4 → Mo(NH2)F5 + SiF(NH2)3", "ωB97M-V": -66.1, "PW6B95-D3(BJ)": -73.8, "PBE0-D3(BJ)": -66.4, "r²SCAN-D4": -58.9}, {"member": "an amino group on oxide (silicon oxynitride, as Si(NH2)(OSiH3)3), at its H–NHSi(OSiH3)3: MoF6 + Si(NH2)(OSiH3)3 → Mo(NHSi(OSiH3)3)F5 + HF", "ωB97M-V": 19.9, "PW6B95-D3(BJ)": 7.8, "PBE0-D3(BJ)": 15.0, "r²SCAN-D4": 31.2}, {"member": "an amino group on oxide (silicon oxynitride, as Si(NH2)(OSiH3)3), at its Si–NH2: MoF6 + Si(NH2)(OSiH3)3 → Mo(NH2)F5 + SiF(OSiH3)3", "ωB97M-V": -54.6, "PW6B95-D3(BJ)": -63.0, "PBE0-D3(BJ)": -55.2, "r²SCAN-D4": -47.7}, {"member": "an imide bridge (silicon nitride, as SiH3NHSiH3), at its H–N(SiH3)2: MoF6 + SiH3NHSiH3 → Mo(N(SiH3)2)F5 + HF", "ωB97M-V": 25.5, "PW6B95-D3(BJ)": 15.8, "PBE0-D3(BJ)": 21.7, "r²SCAN-D4": 33.3}], "agreement": {"margin": 4.0, "all methods": {"on_each_member's_sign": {"agree": 11, "disagree": 2}, "on_each_pair's_order": {"agree": 73, "disagree": 1, "too_close_to_tell": 4}}, "PW6B95-D3(BJ) against ωB97M-V": {"on_each_member's_sign": {"agree": 11, "disagree": 0, "too_close_to_tell": 2}, "on_each_pair's_order": {"agree": 75, "disagree": 1, "too_close_to_tell": 2}, "mean_difference": -5.17, "mean_absolute_difference_as_percent_of_the_mean_size": 13.0, "mean_absolute_difference_in_changes_between_members_as_percent_of_their_mean_size": 10.6}, "PBE0-D3(BJ) against ωB97M-V": {"on_each_member's_sign": {"agree": 11, "disagree": 0, "too_close_to_tell": 2}, "on_each_pair's_order": {"agree": 74, "disagree": 1, "too_close_to_tell": 3}, "mean_difference": 2.0, "mean_absolute_difference_as_percent_of_the_mean_size": 11.0, "mean_absolute_difference_in_changes_between_members_as_percent_of_their_mean_size": 12.5}, "r²SCAN-D4 against ωB97M-V": {"on_each_member's_sign": {"agree": 11, "disagree": 0, "too_close_to_tell": 2}, "on_each_pair's_order": {"agree": 73, "disagree": 1, "too_close_to_tell": 4}, "mean_difference": 16.9, "mean_absolute_difference_as_percent_of_the_mean_size": 24.7, "mean_absolute_difference_in_changes_between_members_as_percent_of_their_mean_size": 20.2}}}, {"quantity": "the enthalpy of the fastest path's highest saddle over the free reactants at 298 K, in kJ/mol", "methods_and_checks": ["Single points in def2-TZVPD in PySCF, on ωB97X-D3(BJ) structures (or in a few cases ωB97X-V's) that the learned potential OrbMol-v2 proposed, with harmonic thermal terms. Each is one reaction of free molecules in the gas, which was listed by rule, and the pair may react faster in another way. Against measurements on small molecules, ωB97M-V missed three of our five marks. Its reaction enthalpies are off by 7 kJ/mol on average (8%) in 27 cases with no transition metal, which passed, and by 20 (24%) in 14 with one, which missed. Its 16 rates of abstraction are off threefold on average, which passed. Its 12 other rates are off twentyfold, and their changes between like cases by 106%, which missed. The worst are its only two of transition metals: Ti(NMe2)4 with NH3 is ten million times too slow, for no known reason, and Fe(CO)4 with H2, which changes spin, 20,000 times too fast. Its 20 activation energies are off by 7 kJ/mol (42%), which missed. In that order CCSD(T), which lacks that Ti case, is off by 6%, 16%, elevenfold, eightfold and 21%. Four more cases have no calculated rate. Nearly all the rates are of silanes and germanes, and none is of Mo, W, Ru, Rh or Ir, nor of an exchange between centres, a silylation, an addition to an oxo or a transfer of O. The second reactant is a small molecule that stands for one site of a surface, and its other groups only cap the bonds that would go on into the solid. It's free in the gas, so it lacks the solid's stiffness, crowding and neighbouring sites, and a cap that bends round and binds can set a value or a trend. Each molecule is taken as a monomer, though some dimerise, as many of Al's do. No site's model was checked against a measurement on a surface. So a small difference between two sites may be chance."], "members": [{"member": "a K centre, which is a threefold Si with an unpaired electron (silicon nitride, as Si(NH2)3): MoF6 + Si(NH2)3 → MoF5 + SiF(NH2)3", "note": "Its path has no saddle, so no barrier was found beyond the reaction's own enthalpy."}, {"member": "a carbosilane ring of two Si (a low-k SiOCH, as cyclo[CH2SiH2CH2SiH2]), at its Si–C: MoF6 + cyclo[CH2SiH2CH2SiH2] → Mo(CH2SiH2CH2SiH2F)F5", "ωB97M-V": 121.8, "PW6B95-D3(BJ)": 110.3, "PBE0-D3(BJ)": 125.8, "r²SCAN-D4": 123.8}, {"member": "a hydride on nitride (silicon nitride, as SiH(NH2)3), at its Si–H: MoF6 + SiH(NH2)3 → MoHF5 + SiF(NH2)3", "ωB97M-V": 27.9, "PW6B95-D3(BJ)": 15.6, "PBE0-D3(BJ)": 25.3, "r²SCAN-D4": 19.3}, {"member": "a methyl (a low-k SiOCH, as Si(CH3)(OSiH3)3), at its Si–CH3: MoF6 + Si(CH3)(OSiH3)3 → Mo(CH3)F5 + SiF(OSiH3)3", "ωB97M-V": 189.5, "PW6B95-D3(BJ)": 180.0, "PBE0-D3(BJ)": 195.9, "r²SCAN-D4": 188.8}, {"member": "a phenolic hydroxyl (an oxidised carbon mask, or a resist, as C6H5OH), at its H–OC6H5: MoF6 + C6H5OH → Mo(OC6H5)F5 + HF", "ωB97M-V": 52.1, "PW6B95-D3(BJ)": 48.4, "PBE0-D3(BJ)": 50.5, "r²SCAN-D4": 38.6}, {"member": "a silanol on nitride (silicon nitride, as Si(OH)(NH2)3), at its H–OSi(NH2)3: MoF6 + Si(OH)(NH2)3 → Mo(OSi(NH2)3)F5 + HF", "ωB97M-V": 35.5, "PW6B95-D3(BJ)": 32.4, "PBE0-D3(BJ)": 34.5, "r²SCAN-D4": 24.8}, {"member": "a silazane ring of two Si (silicon nitride, as cyclo[NHSiH2NHSiH2]), at its H–cyclo[NSiH2NHSiH2]: MoF6 + cyclo[NHSiH2NHSiH2] → Mo(cyclo[NSiH2NHSiH2])F5 + HF", "note": "Its own record has doubts.", "ωB97M-V": 57.7, "PW6B95-D3(BJ)": 55.6, "PBE0-D3(BJ)": 55.0, "r²SCAN-D4": 53.9}, {"member": "a silazane ring of two Si (silicon nitride, as cyclo[NHSiH2NHSiH2]), at its Si–N: MoF6 + cyclo[NHSiH2NHSiH2] → Mo(NHSiH2NHSiH2F)F5", "note": "Its own record has doubts.", "ωB97M-V": -21.3, "PW6B95-D3(BJ)": -25.2, "PBE0-D3(BJ)": -15.2, "r²SCAN-D4": -17.9}, {"member": "an amino group (silicon nitride, as Si(NH2)4), at its H–NHSi(NH2)3: MoF6 + Si(NH2)4 → Mo(NHSi(NH2)3)F5 + HF", "ωB97M-V": 53.3, "PW6B95-D3(BJ)": 49.1, "PBE0-D3(BJ)": 50.9, "r²SCAN-D4": 49.1}, {"member": "an amino group (silicon nitride, as Si(NH2)4), at its Si–NH2: MoF6 + Si(NH2)4 → Mo(NH2)F5 + SiF(NH2)3", "ωB97M-V": 13.5, "PW6B95-D3(BJ)": 8.7, "PBE0-D3(BJ)": 18.8, "r²SCAN-D4": 14.3}, {"member": "an amino group on oxide (silicon oxynitride, as Si(NH2)(OSiH3)3), at its H–NHSi(OSiH3)3: MoF6 + Si(NH2)(OSiH3)3 → Mo(NHSi(OSiH3)3)F5 + HF", "ωB97M-V": 61.6, "PW6B95-D3(BJ)": 56.9, "PBE0-D3(BJ)": 61.2, "r²SCAN-D4": 59.2}, {"member": "an amino group on oxide (silicon oxynitride, as Si(NH2)(OSiH3)3), at its Si–NH2: MoF6 + Si(NH2)(OSiH3)3 → Mo(NH2)F5 + SiF(OSiH3)3", "ωB97M-V": 8.9, "PW6B95-D3(BJ)": 5.3, "PBE0-D3(BJ)": 14.9, "r²SCAN-D4": 12.3}, {"member": "an imide bridge (silicon nitride, as SiH3NHSiH3), at its H–N(SiH3)2: MoF6 + SiH3NHSiH3 → Mo(N(SiH3)2)F5 + HF", "ωB97M-V": 79.8, "PW6B95-D3(BJ)": 74.5, "PBE0-D3(BJ)": 77.6, "r²SCAN-D4": 74.8}], "agreement": {"margin": 4.0, "all methods": {"on_each_member's_sign": {"agree": 12, "disagree": 0}, "on_each_pair's_order": {"agree": 63, "disagree": 0, "too_close_to_tell": 3}}, "PW6B95-D3(BJ) against ωB97M-V": {"on_each_member's_sign": {"agree": 12, "disagree": 0}, "on_each_pair's_order": {"agree": 63, "disagree": 0, "too_close_to_tell": 3}, "mean_difference": -5.73, "mean_absolute_difference_as_percent_of_the_mean_size": 9.5, "mean_absolute_difference_in_changes_between_members_as_percent_of_their_mean_size": 6.0}, "PBE0-D3(BJ) against ωB97M-V": {"on_each_member's_sign": {"agree": 12, "disagree": 0}, "on_each_pair's_order": {"agree": 63, "disagree": 0, "too_close_to_tell": 3}, "mean_difference": 1.24, "mean_absolute_difference_as_percent_of_the_mean_size": 5.6, "mean_absolute_difference_in_changes_between_members_as_percent_of_their_mean_size": 7.2}, "r²SCAN-D4 against ωB97M-V": {"on_each_member's_sign": {"agree": 12, "disagree": 0}, "on_each_pair's_order": {"agree": 63, "disagree": 0, "too_close_to_tell": 3}, "mean_difference": -3.27, "mean_absolute_difference_as_percent_of_the_mean_size": 8.1, "mean_absolute_difference_in_changes_between_members_as_percent_of_their_mean_size": 10.6}}}]}